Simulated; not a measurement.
{"formula": "K2HgF6", "space_group": "P-3m1", "property": "effective masses", "method": {"name": "r²SCAN without spin–orbit coupling or phonons, as the bare bands' conductivity masses, averaged over each edge's carriers at 300 K", "program": "The DFT code and BoltzTraP2 26.3.1"}, "notes": ["A carrier's mass is the harmonic mean over directions.", "The distance to the next band is the least at one k-point, among the states within 0.1 eV of the edge.", "The masses are averaged over magnetic domains.", "Spin–orbit coupling on its heavy atoms can change the masses markedly.", "The moments are held in their order, which a real crystal may have lost at 300 K. Another order, even of nearly the same energy, can halve or double a heavy mass.", "Values are capped at 50 mₑ. A heavier mass is only rough, and the interpolation's noise can make it far too light.", "The remaining notes are on the crystal's structure and ground state.", "r²SCAN can choose the wrong magnetic order, or give one to a crystal that really has none."], "caution": "Some of these results are doubtful; see the notes after them.", "values": {"electron_mass_mₑ": 4.2, "electron_masses_by_direction_mₑ": {"in the ab plane": 2.8, "along c": "over 50"}, "electron_density_of_states_mass_mₑ": 9.7, "effective_density_of_conduction_states_at_300_K_per_cm3": 7.6e+20, "distance_to_the_next_conduction_band_of_its_spin_eV": 0.09, "hole_mass_mₑ": 5.0, "hole_masses_by_direction_mₑ": {"in the ab plane": 3.4, "along c": "over 50"}, "hole_density_of_states_mass_mₑ": 10, "effective_density_of_valence_states_at_300_K_per_cm3": 8.1e+20, "distance_to_the_next_valence_band_of_its_spin_eV": 0.06}, "structure": {"cell": {"a": 5.957, "c": 4.547}, "sites": [["K", "2d", "1/3", "2/3", 0.2759], ["Hg", "1a", 0, 0, 0], ["F", "6i", 0.1725, 0.8275, 0.7649]], "relaxed_in": "r²SCAN", "starting_structure": "a guess, made by putting other elements into another crystal's structure, and relaxing or resizing it with learned potentials"}, "ground_state": {"method": "r²SCAN", "program": "dft", "energy_above_hull_meV_per_atom": 0, "magnetic_order": "antiferromagnetic"}, "notes_on_the_results": {"notes": ["Electrons: 2.81 mₑ in the ab plane and 760 along c, with a harmonic mean of 4.21. Their density-of-states mass, with all bands and valleys, is 9.72 mₑ. At the edge's own wavevector, the next band of its spin lies 0.21 eV higher. Among the states within 0.1 eV of the edge, that vertical distance falls to about 0.09 eV.", "Holes: 3.40 mₑ in the ab plane and 130 along c, with a harmonic mean of 5.04. Their density-of-states mass, with all bands and valleys, is 10.1 mₑ. At the edge's own wavevector, the next band of its spin lies 0.22 eV lower. Among the states within 0.1 eV of the edge, that vertical distance falls to about 0.06 eV.", "The gap of these bands, 1.04 eV, is well under HSE06's, 2.38, so their edges may be other states than the real ones, or have other shapes.", "The magnetic cell is twice as large as the crystal's primitive cell. That folds the bands, so the next band can be the same one, brought from another wavevector.", "The remaining notes are on the crystal's structure and ground state.", "Learned potentials relaxed some other structures of this formula and put them higher, and DFT didn't calculate them, so one may still be lower.", "At its size, the gap in r²SCAN is typically 20 to 40% too narrow, by our tests, and can be under half the real one."], "on_the_method": {"known_error": "We have no test on magnets or on bands as narrow as its electrons' and holes', whose masses depend strongly on the functional, and whose real carriers often hop as small polarons."}}, "run_times": {"this_property": ["r²SCAN single point with band energies, 5 runs (18 atoms, 192 k-points, spin-polarised): from 22 s (bands at 57 k-points) to 1.7 min (bands at 294 k-points) on 16 vCPUs (Intel Xeon), summing to 4.8 min.", "BoltzTraP2, band interpolation and Boltzmann transport (18 atoms, 8 bands, 565 irreducible k-points): 6 s on 4 vCPUs (AMD EPYC).", "Together these used 77 vCPU-minutes."]}}